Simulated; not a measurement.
{"material": "I4₁/amd Sn(110) on Pnma LaYO₃(001)", "family": "metals on semiconductors and insulators", "design": {"substrate": "LaYO3", "film": "Sn", "fit": 1}, "method": "One abrupt interface between two stoichiometric slabs in vacuum, at 0 K, with the film strained to the substrate. Indices are on the axes of each space group's standard setting. Each crystal was relaxed beforehand in r²SCAN+rVV10 in VASP. The learned potential PET-MAD ranked its faces and endings, and with D3 chose the arrangement, and but for magnetic metals and some other magnets set the film's thinning and inner displacements and each slab's far face, which DFT holds as they are. r²SCAN+rVV10 in our DFT code (PAW, 480 eV, dipole correction) relaxed up to 6 Å on each side of the interface, and the same atoms of each slab alone, for up to three pairs of endings. The values are those of the pair with the highest work of separation less the cost of its two cuts, which is the potential's less what the bare slabs gain in DFT. That pair's bare substrate is then looked up in a table, made once beforehand, of the slabs that this library's calculations relaxed for the same cut of that face. The lowest in the same cell and on the same k-mesh is taken, unless one on another mesh, or in a smaller cell that tiles this one, is clearly lower. Any with more paired anions is passed over. The table's slab is run as it stands, in this cell and on this k-mesh, and here it's 0.09 J/m² lower than the search's own. So the work of separation, the substrate's bare levels and the dipole are that slab's. The bare film is the search's own, and may not be its lowest. The field that carries the joined cell's band edges to the interface is still fitted with the search's own slab. Band edges are those of the unstrained bulk crystals in HSE06, plus any spin–orbit shift, lined up by the atoms' potentials in each slab's middle, and followed to the interface along any field there. The spin–orbit shifts of LaYO₃ are from r²SCAN in VASP.", "check_against_measurements": {"summary": "The barriers were compared with published measurements on 249 pairs, whatever face was measured and with a pair's two barriers related by its measured gap, and were 0.45 eV off for electrons and 0.53 for holes (root mean square), with the largest misses on wide gaps. Their differences between two substrates under one metal beat predicting none, though for electrons only narrowly without the gaps of over 5 eV, but those between two metals on one substrate didn't: they were 0.44 eV off against 0.38, though 70% of those measured at 0.2 eV or more had the right sign. The works were compared with those of 62 pairs, mostly from liquid drops on ceramics or glass and then raised by 28% (the median by which the solid metals' calculated surface energies exceed their liquids' measured surface tensions), and were 0.76 J/m² too high on average, most of all on nitrides, SiC and diamond, and their differences were worse than predicting none (1.04 against 0.54 J/m²). The dipole is unchecked. Where two metals' barriers were calculated to differ by 0.65 eV or more, the measured difference was typically a third of that, so a ranking of metals is the calculation's, and may not hold in real contacts. The 25 electron barriers that were calculated at 0.6 eV or less, with 1.5 eV or more for holes, were 0.5 eV too low on average. About a fifth of the library was added after this comparison: most of its magnets, ordered alloys and semimetals, every crystal of over 24 atoms, and those with Pr, Nd or a noble gas. Eleven electron barriers with those metals, seven of them Cr's, were then 0.77 eV off, or 0.43 without Cr on BN, which was 2.2 eV too low. Three more were stopped unfinished.", "properties": {"electron barrier": {"bar": "missed, with an error in a change of substrate of 0.63 eV, against a bar of 0.40 and 1.31 for predicting no change", "least_change_taken_as_resolved": "0.65 eV"}, "hole barrier": {"bar": "missed, with an error in a change of substrate of 0.80 eV, against a bar of 0.40 and 1.71 for predicting no change", "least_change_taken_as_resolved": "0.8 eV"}}, "failed": {"a barrier's change between two metals on one substrate": "an error of 0.44 eV, against a bar of 0.40 and 0.38 for predicting no change", "work of separation": "an error in a change of 1.04 J/m², against a bar of 0.45 and 0.54 for predicting no change"}}, "known_limit": "Against measurements of liquid metals on crystals with a gap, this method's works of separation did worse than predicting no change. They are those of ideal, clean faces, and can be many times the measured ones, above all on diamond, SiC and nitrides.", "warnings": ["Nothing tests how far the two crystals would react in time, or whether this interface could be grown. Other faces, endings or oxygen contents can give very different values."], "caution": "Some of these results are doubtful; see the notes after them.", "substrate": {"formula": "LaYO3", "space_group": "Pnma", "lattice_lengths_A": [6.075, 8.487, 5.868], "face": "(001)", "cells_in_the_ending": 1, "outer_planes_before_relaxing": "O₂, O at 0.4 Å, La₂Y₂ at 1.1 Å, O at 1.9 Å", "on_the_relaxed_bare_face": "each element's outermost atom lies at a depth of 0.0 Å for O, 0.5 Å for La and 0.8 Å for Y", "hse06_gap_eV": 6.29, "r2scan_rvv10_gap_without_spin_orbit_coupling_eV": 4.99, "spin_orbit_coupling_included": true, "bare_ionisation_energy_eV": 6.17, "bare_electron_affinity_eV": -0.12}, "film": {"formula": "Sn", "space_group": "I4_1/amd", "lattice_lengths_A": [5.836, 5.836, 3.185], "face": "(110)", "cells_in_the_ending": 1, "outer_planes_before_relaxing": "Sn, Sn at 2.1 Å", "note": "The lattice lengths are the unstrained crystal's, and the bare levels the strained film's.", "bare_work_function_eV": 4.55}, "fit": "4 cells of Sn(110) on 1 of LaYO₃(001), with [001] along [100], in 51.6 Å² and 94 atoms; the film is strained by +2.8% and −4.7% in the plane and +0.6% along its normal", "values": {"electron_barrier_eV": 3.39, "hole_barrier_eV": 2.9, "work_of_separation_J_per_m2": 0.98, "shortest_distance_across_A": 2.12, "interface_dipole_eV": 1.28}, "standard_errors": {}, "definitions": {"electron_barrier_eV": "The substrate's conduction edge less the Fermi level.", "hole_barrier_eV": "The Fermi level less the substrate's valence edge.", "work_of_separation_J_per_m2": "The energy to part the interface into two relaxed slabs, with the film still strained.", "shortest_distance_across_A": "The shortest distance between an atom of the substrate and one of the film.", "interface_dipole_eV": "How far joining raises the film's levels against the substrate's, from where a common vacuum level puts them."}, "search": ["the learned potential PET-MAD, with D3's dispersion, relaxed 32 placings, and has a work of separation of 1.04 J/m² for this one, against its own bare slabs", "LaYO₃ ends, before relaxing and in one cell of its face, in O₂, O at 0.4 Å, La₂Y₂ at 1.1 Å, O at 1.9 Å", "Sn ends, before relaxing and in one cell of its face, in Sn, Sn at 2.1 Å"], "other_endings": [], "bonding": "shortest distance across 2.12 Å (Sn–O, the film's atom first); contacts within 1.17 times their covalent radii and 0.7 Å of both atoms' shortest: Sn–O 3.9 per nm² at 2.12–2.13 Å, Sn–Y 3.9 per nm² at 3.37–3.38 Å, Sn–La 5.8 per nm² at 3.72–3.95 Å", "structure": {"cell_A": [[6.075, 0.0, 0.0], [0.0, 8.487, 0.0], [0.0, 0.0, 44.8]], "symbols": "O O O La Y Y La O O O O O O La Y Y La O O O O O O La Y Y La O O O O O O La Y Y La O O O O O O La Y Y La O O O O O O La Y Y La O O O O O O La Y Y La O O O Sn Sn Sn Sn Sn Sn Sn Sn Sn Sn Sn Sn Sn Sn Sn Sn Sn Sn Sn Sn Sn Sn Sn Sn", "substrate_atoms": 70, "positions_from_the_learned_potential_A": [[2.26, 4.06, 6.52], [2.26, 0.18, 6.51], [0.55, 6.37, 6.92], [3.26, 2.12, 7.22], [0.22, 8.47, 7.37], [0.23, 4.27, 7.37], [2.94, 6.37, 7.04], [5.65, 2.12, 7.52], [4.31, 4.89, 8.41], [4.3, 7.84, 8.41], [1.01, 4.53, 9.33], [1.01, 8.21, 9.33], [2.72, 2.12, 9.46], [5.75, 6.36, 10.09], [3.07, 8.47, 10.19], [3.07, 4.26, 10.19], [0.36, 2.12, 10.37], [3.39, 6.37, 10.97], [4.9, 3.66, 11.35], [4.9, 0.59, 11.35], [1.86, 3.66, 12.03], [1.86, 0.59, 12.03], [0.36, 6.37, 12.39], [3.34, 2.12, 13.06], [0.0, 0.0, 13.15], [0.0, 4.24, 13.15], [2.74, 6.37, 13.25], [5.71, 2.12, 13.92], [4.22, 4.83, 14.28], [4.22, 7.9, 14.28], [1.18, 4.83, 14.96], [1.18, 7.9, 14.96], [2.67, 2.12, 15.32], [5.77, 6.37, 16.0], [3.04, 0.0, 16.09], [3.04, 4.24, 16.09], [0.3, 2.12, 16.18], [3.4, 6.37, 16.85], [4.9, 3.66, 17.21], [4.9, 0.59, 17.21], [1.86, 3.66, 17.9], [1.86, 0.59, 17.9], [0.36, 6.37, 18.26], [3.34, 2.12, 18.93], [0.0, 0.0, 19.02], [0.0, 4.24, 19.02], [2.74, 6.37, 19.12], [5.71, 2.12, 19.79], [4.22, 4.83, 20.15], [4.22, 7.9, 20.15], [1.27, 4.86, 20.77], [1.28, 7.86, 20.77], [2.69, 2.12, 21.25], [5.78, 6.36, 21.83], [3.06, 0.0, 21.98], [3.05, 4.24, 21.98], [0.3, 2.13, 22.04], [3.34, 6.37, 22.8], [5.17, 4.03, 22.74], [5.18, 0.21, 22.73], [1.9, 3.65, 23.88], [1.92, 0.56, 23.9], [0.39, 6.36, 24.27], [3.03, 2.12, 25.27], [5.95, 0.03, 24.74], [5.94, 4.22, 24.75], [2.7, 6.38, 24.98], [5.29, 2.12, 24.88], [4.0, 4.59, 25.8], [4.03, 8.14, 25.82], [1.2, 6.37, 38.29], [1.95, 0.01, 36.32], [2.71, 6.37, 34.17], [0.97, 8.42, 32.1], [1.18, 6.37, 29.78], [1.21, 0.07, 27.8], [5.76, 2.13, 38.29], [0.43, 4.25, 36.32], [1.19, 2.13, 34.17], [4.4, 4.34, 32.12], [1.11, 2.12, 29.86], [1.15, 4.17, 27.81], [4.24, 6.37, 38.29], [4.99, 0.01, 36.32], [5.75, 6.37, 34.17], [4.01, 8.41, 32.12], [4.21, 6.37, 29.94], [4.29, 8.47, 27.88], [2.72, 2.13, 38.29], [3.47, 4.25, 36.32], [4.23, 2.13, 34.17], [1.37, 4.34, 32.11], [4.15, 2.13, 30.11], [4.23, 4.27, 27.88]], "relaxed_positions_A": [[2.26, 4.06, 6.52], [2.26, 0.18, 6.51], [0.55, 6.37, 6.92], [3.26, 2.12, 7.22], [0.22, 8.47, 7.37], [0.23, 4.27, 7.37], [2.94, 6.37, 7.04], [5.65, 2.12, 7.52], [4.31, 4.89, 8.41], [4.3, 7.84, 8.41], [1.01, 4.53, 9.33], [1.01, 8.21, 9.33], [2.72, 2.12, 9.46], [5.75, 6.36, 10.09], [3.07, 8.47, 10.19], [3.07, 4.26, 10.19], [0.36, 2.12, 10.37], [3.39, 6.37, 10.97], [4.9, 3.66, 11.35], [4.9, 0.59, 11.35], [1.86, 3.66, 12.03], [1.86, 0.59, 12.03], [0.36, 6.37, 12.39], [3.34, 2.12, 13.06], [0.0, 0.0, 13.15], [0.0, 4.24, 13.15], [2.74, 6.37, 13.25], [5.71, 2.12, 13.92], [4.22, 4.83, 14.28], [4.22, 7.9, 14.28], [1.18, 4.83, 14.96], [1.18, 7.9, 14.96], [2.67, 2.12, 15.32], [5.77, 6.37, 16.0], [3.04, 0.0, 16.09], [3.04, 4.24, 16.09], [0.3, 2.12, 16.18], [3.4, 6.37, 16.85], [4.9, 3.66, 17.21], [4.9, 0.59, 17.21], [1.86, 3.66, 17.9], [1.86, 0.59, 17.9], [0.36, 6.37, 18.26], [3.34, 2.12, 18.93], [0.0, 0.0, 19.02], [0.0, 4.24, 19.02], [2.74, 6.37, 19.12], [5.71, 2.12, 19.79], [4.22, 4.83, 20.15], [4.22, 7.9, 20.15], [1.26, 4.85, 20.78], [1.27, 7.88, 20.77], [2.7, 2.12, 21.27], [5.78, 6.37, 21.83], [3.05, 0.0, 21.97], [3.05, 4.24, 21.97], [0.29, 2.13, 22.05], [3.34, 6.37, 22.79], [5.15, 4.04, 22.76], [5.16, 0.21, 22.76], [1.88, 3.67, 23.88], [1.92, 0.54, 23.89], [0.38, 6.36, 24.3], [3.04, 2.12, 25.21], [5.95, 0.02, 24.75], [5.93, 4.23, 24.76], [2.72, 6.38, 24.96], [5.32, 2.12, 24.86], [3.98, 4.57, 25.85], [4.05, 8.13, 25.88], [1.44, 6.33, 38.39], [2.2, -0.03, 36.41], [2.96, 6.34, 34.27], [0.89, 8.4, 32.2], [1.28, 6.4, 29.75], [1.26, 0.17, 27.83], [6.0, 2.09, 38.39], [0.68, 4.21, 36.41], [1.44, 2.09, 34.27], [4.64, 4.41, 32.23], [0.9, 2.1, 29.94], [1.09, 4.11, 27.89], [4.48, 6.33, 38.39], [5.23, -0.03, 36.41], [5.99, 6.34, 34.27], [3.92, 8.37, 32.21], [4.32, 6.37, 29.96], [4.31, 8.6, 27.93], [2.96, 2.09, 38.39], [3.71, 4.21, 36.41], [4.47, 2.09, 34.27], [1.61, 4.33, 32.22], [3.9, 2.18, 30.43], [4.16, 4.15, 27.93]], "largest_force_eV_per_A": 0.021}, "notes_on_the_results": {"warnings": ["In the joined cell, through much of the slab of Sn, some distances between neighbours have changed by about 0.4 Å beyond any strain, so it may no longer have the structure that is named.", "The method joins the film to the table's slab again only where under 0.5 J/m² of work is left, so this joined cell is the search's own, and may not be the lowest. A lower one would have a higher work, and could have another line-up and dipole.", "The comparison with measurements had each search's own bare slabs and joined cell, so it doesn't test a work that is found this way.", "The comparison with measurements had no search of the whole zone, and took every spin–orbit shift from r²SCAN, so it doesn't test how the edges of LaYO₃ are found here."]}, "run_times": ["structure search with the learned potential PET-MAD and D3 (94 atoms): 158 s on 16 vCPUs (AMD EPYC).", "r²SCAN+rVV10 potentials and edges of a bulk crystal in our DFT code (20 atoms): 8 s on 16 vCPUs (AMD EPYC).", "HSE06 band edges of a bulk crystal in our DFT code (20 atoms): 29 s on 60 vCPUs (AMD EPYC).", "r²SCAN+rVV10 relaxation of a slab in our DFT code, 3 runs (24 to 94 atoms): 52 to 457 s each on 16 vCPUs (Intel Xeon).", "r²SCAN+rVV10 single point of a slab in our DFT code, 3 runs (24 to 94 atoms): 72 to 298 s each on 16 vCPUs (Intel Xeon).", "r²SCAN+rVV10 single point of the table's slab in our DFT code (70 atoms): 83 s on 16 vCPUs (AMD EPYC).", "HSE06 band edges of LaYO₃, at listed points and over the zone, in our DFT code (20 atoms): 23 s on 16 vCPUs (AMD EPYC)."]}